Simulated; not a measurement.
{"step": "CH3N(CH2)CH2* → CH3N(CH)CH2* + H*", "face": "Ni₂Al₃(10-11)", "method": "r²SCAN+rVV10 single points in two plane-wave PAW programs, our DFT code and VASP 6.6.1 (at 600 eV, mostly on its GW or hard potentials, with real-space projectors and from a rough start in RPBE), on a saddle and the minima on its two sides, as rev-vdW-DF2 made them from a learned potential's path. They share the slab of 90 atoms, the k-mesh and the smearing. Both values are without spin, so that they can be compared. rev-vdW-DF2 found no moment at the saddle, though r²SCAN may have a lower, magnetic state. The minima needn't be the lowest states of the reactants and products, and a star marks what is adsorbed. This tests the programs, and says nothing of the functional's own error.", "bonded": {"before": "C to 1 Al (×2)", "top": "C to 1 Al (×2); H to 1 Al", "after": "C to 1 Al (×2); H to 1 Al"}, "top_above_the_minimum_before_it_eV": {"our DFT code": 0.387, "VASP": 0.372, "difference": "0.015 eV, 4.0% of their mean size"}, "top_above_the_minimum_after_it_eV": {"our DFT code": 0.209, "VASP": 0.202, "difference": "0.007 eV, 3.4% of their mean size"}, "run_times": ["r²SCAN+rVV10 single point on a slab in our DFT code, with a search for lower electronic states, 3 runs (101 atoms): 116 to 280 s each on 16 vCPUs (AMD EPYC, Intel Xeon)."]}